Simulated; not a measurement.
{"property": "local vibrational modes of a defect", "host": "wurtzite GaN", "formula": "GaN", "defect": "Li on a site of Ga paired with Mn on a site of Ga", "symbol": "Li_Ga–Mn_Ga", "charge": "-1", "space_group_of_the_host": "P6_3mc", "series": ["Local modes of Li on a site of Ga paired with another defect, in wurtzite GaN", "Local modes of Li_Ga–Mn_Ga in wurtzite GaN, by charge", "Local modes of Li_Ga–Mn_Ga(-1) across hosts"], "method": "Every value is calculated by DFT, and not measured, in the plane-wave PAW program VASP 6.6.1, and is in the meta-GGA r²SCAN unless it's under another method's name. The cell has 72 sites, on the lattice of r²SCAN in our DFT code, with one mean-value k-point, a cutoff of 500 eV and the PAW files Ga_d_GW, Li_sv_GW, Mn_pv and N_GW_new. Its charge has a uniform background, and its forces no correction for that. Each run began with a rough one in PBEsol, from neutral atoms, whose mismatch in charge can set off a BRMIX warning there. The form and spin that it starts from were the lowest at this charge in HSE06, in a search of many sites, shapes and spins in our DFT code, on an earlier build, in which this charge is stable for some Fermi levels. That leaves out states whose carrier spreads into the host's bands. Such a search misses a lower form in about 4% of cases. r²SCAN relaxed that start, and moved the light atom (Li#1) by ±0.02 Å along three axes. The other force constants began as the perfect supercell's in r²SCAN, with guessed springs for new bonds. Those that a local mode needs were then calculated, by further moves along it, until at least 95% of it lay along calculated moves. That analysis is by our own code. To compare methods, the screened hybrid HSE06 and the GGAs PBEsol and RPBE were each set to relax the defect in that cell, and to move it there along the highest of those modes, up to three (only the highest of a degenerate set), allowing for a small change in their shape. All keep that one lattice. Each method's own would change its values. There is no dispersion term, spin–orbit coupling, temperature or zero-point expansion of the lattice.", "lab_check": "For modes of heavier atoms, r²SCAN passed a check against 45 measured lines in semiconductors, with none in an oxide. It found no mode for one. Its harmonic values of the rest were 2.0% off on average and 9% at worst, and its changes between defects in one host were 8% off, with the right sign in 269 of the 270 that were over 3%. HSE06 was about 2% off, and PBEsol and RPBE 3 to 4% too low. Over both H and heavier atoms, 45 isotope shifts were 4.6% off. Most of the measured lines were read in abstracts, reviews and tables, and no mode in a gap of the host's bands was among them.", "known_error": "In 95 defects in oxides, nitrides and other crystals with wide gaps, a cell of about twice this size changed local modes by 0.5% on average and 2.6% at most, but for one that relaxed otherwise. A 2×2×2 k-mesh changed those of about 120 defects by 0.2% on average and 3% at most. Harder PAW files at 950 eV changed 115 defects' modes by 0.5% on average and 7% at most. Moving every atom changed three defects' by at most 0.2%. A mode near a band's edge can count as local in one cell and not in another, and one can be missed if it's weakly localised, above all in a gap, or if it lies mostly on a displaced neighbour. Under 1,000 cm⁻¹ HSE06's values, which come from its forces, are now and then rough. ", "definitions": "A local mode here lies outside the perfect crystal's phonon bands (over 1% above their top, or in a gap and 2.5% clear of them), and has at least 30% of its kinetic energy on the light atoms and their neighbours. The defect's other atoms may have modes of their own, which are given apart, and only where they were calculated and lie over 2% above the bands. The point group is that of the atoms within about 3 Å of the defect, to 0.05 Å. Modes that it makes degenerate are given as one, at their mean, since the cell's shape and its k-points can split them, and can lower the point group too. Wavenumbers are harmonic unless they're called anharmonic, and are for each element's commonest isotope. Whether a mode shows in infrared absorption or Raman scattering isn't calculated. A light atom's force constants and own wavenumbers are with every other atom held, along its three principal axes, and aren't lines of a spectrum. Its quartiles are those of the wavenumbers among which its kinetic energy along that axis is shared once all atoms move. Inside the host's bands these are rough, since they rest mostly on the perfect crystal's force constants, and are no sharp lines. A small v is a vacancy.", "notes": ["PBEsol has no value for a mode that may mix strongly with others in that method, or that it found unstable.", "RPBE has no value for a mode that may mix strongly with others in that method, or that it found unstable."], "structure_in_r²SCAN": {"shape": "One Li lies on a 4-fold site of Ga, with 4 N at 1.99 to 2.19 Å. One Mn lies on a 4-fold site of Ga, with 4 N at 1.78 to 1.96 Å. Those two atoms are 3.17 Å apart.", "point_group": "Cs", "atoms_Å": {"Li#1": "0.000 0.000 0.000", "N#2": "1.609 -0.980 -0.646", "N#3": "-0.048 1.888 -0.644", "N#4": "-0.052 -0.023 2.015", "N#5": "-1.764 -1.017 -0.793", "Mn#6": "-1.622 -0.926 -2.562", "Ga#7": "1.559 -2.745 0.008", "N#8": "-0.090 -0.044 -3.203", "Ga#9": "-1.623 -2.794 -0.012", "Ga#10": "-1.603 2.726 0.009"}, "largest_force_left_eV/Å": 0.005}, "electrons_in_r²SCAN": {"net_spin_μB": 3, "moments_in_the_atoms'_spheres_μB": {"N#5": -0.1, "Mn#6": 2.87, "N#8": -0.06}, "least_gap_within_one_spin_at_the_k_point_eV": 0.67, "energies_of_other_net_spins_above_it_unrelaxed_eV": {"1 μB": 0.66, "5 μB": 1.66}}, "top_of_the_host's_phonon_bands_in_r²SCAN": "742 cm⁻¹, from the force constants of a perfect cell of 156 sites. Those lack the long-range field of the longest longitudinal optical waves, which may lie higher, or in a gap. Without that field a gap among the optical bands can also close, and a mode in it then isn't listed.", "local_modes": [{"r²SCAN_wavenumber_cm⁻¹": 765, "degeneracy": 1, "lies": "3% above the host's phonon bands, but so near them that the longest longitudinal optical waves, which the cell lacks, may reach it", "motion": "It's mostly a motion of other atoms, with under a tenth of its kinetic energy on Li#1.", "shares_of_its_kinetic_energy": {"N#5": 0.48, "Mn#6": 0.09, "N#4": 0.08, "N#3": 0.06, "N#2": 0.05}, "moves_for_a_longest_of_1": {"Li#1": "-0.12 -0.07 0.06", "N#2": "0.13 0.27 -0.10", "N#3": "0.31 -0.04 -0.13", "N#4": "0.34 0.20 0.03", "N#5": "0.22 0.15 -0.96", "Mn#6": "-0.05 -0.03 0.21", "N#8": "0.09 0.09 -0.03"}, "isotopes_in_r²SCAN": [{"change": "¹⁵N in place of ¹⁴N at N#5", "wavenumber_cm⁻¹": 756, "shift_cm⁻¹": -8.6}], "by_method_cm⁻¹": {"r²SCAN": 765, "HSE06": 769, "PBEsol": 761, "RPBE": 759}, "methods'_range_as_%_of_their_mean": 1.3}, {"r²SCAN_wavenumber_cm⁻¹": 523, "degeneracy": 1, "lies": "in the gap between the host's phonon bands, from 342 to 538 cm⁻¹", "shares_of_its_kinetic_energy": {"Li#1": 0.37, "N#3": 0.14, "N#2": 0.1, "N#4": 0.05}, "moves_for_a_longest_of_1": {"Li#1": "0.38 0.29 -0.88", "N#2": "-0.31 0.16 0.13", "N#3": "0.00 -0.40 0.15", "N#4": "0.00 0.01 0.26", "N#5": "0.10 -0.09 -0.01", "N#8": "-0.07 0.10 0.00"}, "changes_of_bonds_with_those_moves": {"Li#1–N#2": -0.82, "Li#1–N#3": -0.98, "Li#1–N#4": 1.15}, "direction_of_Li#1's_move": "28° from the c axis", "isotopes_in_r²SCAN": [{"change": "⁶Li in place of ⁷Li at Li#1", "no_value": "It then mixes with other modes, or no longer counts as local."}], "by_method_cm⁻¹": {"r²SCAN": 523, "HSE06": 510}, "methods'_range_as_%_of_their_mean": 2.5}, {"r²SCAN_wavenumber_cm⁻¹": 497, "degeneracy": 1, "lies": "in the gap between the host's phonon bands, from 342 to 538 cm⁻¹", "motion": "It's mostly a motion of other atoms, with under a tenth of its kinetic energy on Li#1.", "shares_of_its_kinetic_energy": {"N#4": 0.31, "N#3": 0.13, "N#8": 0.12, "N#2": 0.11, "Li#1": 0.05}, "moves_for_a_longest_of_1": {"Li#1": "-0.16 -0.13 -0.51", "N#2": "0.51 -0.27 -0.15", "N#3": "0.03 0.62 -0.18", "N#4": "0.03 0.03 1.00", "N#5": "-0.16 -0.03 0.01", "Mn#6": "0.05 -0.03 -0.03", "Ga#7": "-0.02 0.07 -0.02", "N#8": "0.14 -0.05 0.60", "Ga#10": "0.05 -0.05 -0.02"}, "changes_of_bonds_with_those_moves": {"Li#1–N#2": 0.49, "Li#1–N#3": 0.6, "Li#1–N#4": 1.5, "Li#1–N#5": -0.24}, "isotopes_in_r²SCAN": [{"change": "⁶Li in place of ⁷Li at Li#1", "wavenumber_cm⁻¹": 499, "shift_cm⁻¹": 1.9}, {"change": "¹⁵N in place of ¹⁴N at N#4", "wavenumber_cm⁻¹": 491, "shift_cm⁻¹": -5.3}], "by_method_cm⁻¹": {"r²SCAN": 497, "HSE06": 490, "PBEsol": 480, "RPBE": 500}, "methods'_range_as_%_of_their_mean": 4.0}, {"r²SCAN_wavenumber_cm⁻¹": 425, "degeneracy": 1, "lies": "in the gap between the host's phonon bands, from 342 to 538 cm⁻¹", "shares_of_its_kinetic_energy": {"Li#1": 0.3, "N#3": 0.18, "N#2": 0.17, "Ga#10": 0.06, "Ga#7": 0.06}, "moves_for_a_longest_of_1": {"Li#1": "0.49 -0.87 0.06", "N#2": "0.44 -0.27 -0.17", "N#3": "0.01 -0.53 0.17", "Ga#7": "-0.03 0.14 -0.03", "N#8": "0.03 -0.05 0.00", "Ga#10": "-0.11 0.10 0.03"}, "changes_of_bonds_with_those_moves": {"Li#1–N#2": -0.26, "Li#1–N#3": 0.3}, "direction_of_Li#1's_move": "87° from the c axis", "isotopes_in_r²SCAN": [{"change": "⁶Li in place of ⁷Li at Li#1", "wavenumber_cm⁻¹": 433, "shift_cm⁻¹": 8.2}]}, {"r²SCAN_wavenumber_cm⁻¹": 418, "degeneracy": 1, "lies": "in the gap between the host's phonon bands, from 342 to 538 cm⁻¹", "shares_of_its_kinetic_energy": {"Li#1": 0.34, "N#4": 0.2, "N#2": 0.07, "N#3": 0.05}, "moves_for_a_longest_of_1": {"Li#1": "0.47 0.23 -0.85", "N#2": "0.26 -0.13 -0.12", "N#3": "0.01 0.24 -0.11", "N#4": "0.00 -0.01 -0.55", "N#5": "-0.12 -0.07 -0.05", "Ga#7": "-0.01 0.05 -0.02", "N#8": "0.04 0.01 0.10"}, "changes_of_bonds_with_those_moves": {"Li#1–N#2": -0.23, "Li#1–N#3": -0.21, "Li#1–N#4": 0.32, "Li#1–N#5": 0.33}, "direction_of_Li#1's_move": "32° from the c axis", "isotopes_in_r²SCAN": [{"change": "⁶Li in place of ⁷Li at Li#1", "wavenumber_cm⁻¹": 427, "shift_cm⁻¹": 9.5}, {"change": "¹⁵N in place of ¹⁴N at N#4", "wavenumber_cm⁻¹": 414, "shift_cm⁻¹": -3.1}]}, {"r²SCAN_wavenumber_cm⁻¹": 403, "degeneracy": 1, "lies": "in the gap between the host's phonon bands, from 342 to 538 cm⁻¹", "motion": "It's mostly a motion of other atoms, with under a tenth of its kinetic energy on Li#1.", "shares_of_its_kinetic_energy": {"N#5": 0.67, "Mn#6": 0.09, "Ga#9": 0.08}, "moves_for_a_longest_of_1": {"Li#1": "0.05 0.05 0.20", "N#2": "-0.11 0.04 0.04", "N#3": "-0.01 -0.11 0.04", "N#5": "-0.86 -0.49 -0.16", "Mn#6": "0.05 0.02 0.18", "N#8": "0.02 0.00 0.11", "Ga#9": "0.03 0.15 -0.05"}, "changes_of_bonds_with_those_moves": {"Li#1–N#4": -0.21, "Li#1–N#5": 1.12}, "isotopes_in_r²SCAN": [{"change": "¹⁵N in place of ¹⁴N at N#5", "wavenumber_cm⁻¹": 394, "shift_cm⁻¹": -9.0}]}, {"r²SCAN_wavenumber_cm⁻¹": 392, "degeneracy": 1, "lies": "in the gap between the host's phonon bands, from 342 to 538 cm⁻¹", "shares_of_its_kinetic_energy": {"Li#1": 0.82}, "moves_for_a_longest_of_1": {"Li#1": "0.78 0.46 0.43", "N#4": "0.01 0.01 0.06"}, "changes_of_bonds_with_those_moves": {"Li#1–N#2": -0.23, "Li#1–N#3": -0.25, "Li#1–N#4": -0.34, "Li#1–N#5": 1.02}, "direction_of_Li#1's_move": "64° from the c axis", "isotopes_in_r²SCAN": [{"change": "⁶Li in place of ⁷Li at Li#1", "wavenumber_cm⁻¹": 418, "shift_cm⁻¹": 25.9}]}], "light_atoms_in_r²SCAN": [{"atom": "Li#1", "neighbours_Å": {"N#2": 1.992, "N#3": 1.995, "N#4": 2.016, "N#5": 2.185}, "principal_axes": [{"axis": "0.53 -0.85 -0.05", "force_constant_eV/Å²": 6.41, "own_wavenumber_cm⁻¹": 498, "quartiles_cm⁻¹": [430, 540, 550]}, {"axis": "-0.34 -0.26 0.90", "force_constant_eV/Å²": 5.84, "own_wavenumber_cm⁻¹": 476, "quartiles_cm⁻¹": [420, 520, 520]}, {"axis": "0.78 0.46 0.42", "force_constant_eV/Å²": 3.95, "own_wavenumber_cm⁻¹": 391, "quartiles_cm⁻¹": [390, 390, 390]}]}], "bonds_by_method_Å": {"mean from Li#1 to N#2, N#3 and N#4": {"r²SCAN": 2.001, "HSE06": 2.008, "PBEsol": 2.003, "RPBE": 1.979}}, "host_crystal": {"primitive_cell_Å": ["3.1839 0.0000 0.0000", "-1.5920 2.7574 0.0000", "0.0000 0.0000 5.1846"], "supercell_matrices": {"72 sites": [[-2, 1, 1], [2, -1, 1], [3, 3, 1]]}}, "run_times": ["r²SCAN relaxation, force constants and local modes, in VASP, in the small cell (72 atoms): 16,604 s on 16 vCPUs (AMD EPYC).", "HSE06 relaxation and displacements, in VASP, in the small cell (72 atoms): 11,524 s on 32 vCPUs (AMD EPYC).", "PBEsol relaxation and displacements, in VASP, in the small cell (72 atoms): 1,174 s on 16 vCPUs (AMD EPYC).", "RPBE relaxation and displacements, in VASP, in the small cell (72 atoms): 858 s on 16 vCPUs (AMD EPYC).", "r²SCAN single point at another spin, in VASP, in the small cell, 2 runs (72 atoms): 258 to 481 s each on 16 vCPUs (AMD EPYC)."]}